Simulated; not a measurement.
{"series": "The size of Sn on a site of In in crystals with a gap, at the charge +1", "what_changes": "the host", "about": "These values are gathered from the members' own records, and the series may have further members that aren't given here. A pair of members is compared in the methods that have both. The methods disagree on it if two put it in opposite orders, each by more than any stated margin, and it's otherwise too close to tell if one is within that margin. Signs are counted likewise. A percentage is null where the mean size is within the margin. Agreement between methods doesn't show that they're right.", "quantities": [{"quantity": "the relaxation volume with the Fermi level tied to the conduction band's edge, in Å³", "methods_and_checks": ["Plane-wave PAW DFT, from supercells' stresses, with each method on its own lattice. Against measurements, and as a share of their mean size, HSE06 missed the volumes of 12 dopants in Si, Ge, GaAs and diamond by 20% on average, the pressure shifts of 16 levels in Si, Ge, GaAs and InP by 19%, and the traceless dipoles of 6 defects in Si and diamond by 26%, with every clear sign right. Most of those levels' shifts are largely the band's own. No other host was checked, and so no oxide or nitride."], "members": [{"member": "In0.5Ga0.5As ordered in (001) planes", "HSE06": 19.1, "DD-r²SCAN": 18.6, "r²SCAN": 18.3}, {"member": "bixbyite In2O3", "HSE06": 4.0, "DD-r²SCAN": 3.7, "r²SCAN": 3.7}, {"member": "crystalline InGaZnO4 with Ga and Zn ordered", "HSE06": 4.2, "DD-r²SCAN": 3.9, "r²SCAN": 3.9}, {"member": "zinc-blende InP", "HSE06": 15.6, "DD-r²SCAN": 15.6, "r²SCAN": 15.6}], "agreement": {"margin": 0.7, "all methods": {"on_each_member's_sign": {"agree": 4, "disagree": 0}, "on_each_pair's_order": {"agree": 5, "disagree": 0, "too_close_to_tell": 1}}, "DD-r²SCAN against HSE06": {"on_each_member's_sign": {"agree": 4, "disagree": 0}, "on_each_pair's_order": {"agree": 5, "disagree": 0, "too_close_to_tell": 1}, "mean_difference": -0.275, "mean_absolute_difference_as_percent_of_the_mean_size": 2.6, "mean_absolute_difference_in_changes_between_members_as_percent_of_their_mean_size": 2.6}, "r²SCAN against HSE06": {"on_each_member's_sign": {"agree": 4, "disagree": 0}, "on_each_pair's_order": {"agree": 5, "disagree": 0, "too_close_to_tell": 1}, "mean_difference": -0.35, "mean_absolute_difference_as_percent_of_the_mean_size": 3.3, "mean_absolute_difference_in_changes_between_members_as_percent_of_their_mean_size": 4.2}}}]}